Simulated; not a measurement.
{"reaction": "TaCl5 + HBr → TaBrCl4 + HCl", "what": "Protolysis in the gas: the Br of HBr takes the place of Cl on Ta, and that leaves with its H.", "about": "One reaction of two uncharged molecules in the gas. The first is a precursor for atomic layer or chemical vapour deposition, a fragment of one or the product of its earlier exchanges, and the other a co-reactant, etchant, by-product or radical that it may meet. Such reactions run where doses overlap, and are only analogues of those on a surface. The reaction was listed by rule, so the same pair may react faster in another way, and its molecules may never have been made. Each is taken as a monomer, though some, such as BH3 and many of Al's, dimerise. Formulas show which atoms are joined, and no multiple bonds.", "method": {"program": "PySCF 2.15.1, in Gaussian basis sets with density fitting. Elements beyond Kr have scalar-relativistic core potentials, and lighter ones no relativity.", "search": "The learned potential OrbMol-v2 searched each molecule's shapes, conformers and spins. It sought the path from random guesses with the bonds half made, and by drawing the free molecules together, and followed each saddle down on both sides. Isomers of one complex are taken to interconvert freely.", "structures": "The lowest few forms of each molecule and the lowest path's saddles were relaxed in ωB97X-D3(BJ), in def2-TZVP with def2-SVP on C and H. So were that path's intermediates, and the reactants' complex and the deepest one where the potential binds them by over 34 kJ/mol, in one whole spin. That functional also gave the harmonic vibrations (by finite differences), the dipoles, the Mayer bond orders and the Hirshfeld charges, whose free atoms are spherical, spin-restricted Hartree–Fock ones.", "energies": "Single points on those structures in def2-TZVPD, with no counterpoise correction. ωB97M-V is the main method, and each molecule has the spin that is lowest in it. Open shells are unrestricted, and so is a singlet saddle, pair's complex or molecule with a partly filled d shell, where ωB97X-D3(BJ) finds that lower. Those states were tested for stability only in that functional, from which the others start. The d⁰ molecules of Cr, Ru and Os were tested too, unless a doubt says otherwise, but are taken as open shells only where all four functionals prefer that by 8 kJ/mol or more, since exact exchange favours it. Other singlet molecules are restricted and untested. r²SCAN has no exact exchange, and usually puts barriers too low. Spin–orbit coupling is left out, but for the levels of free O, OH and halogen atoms, which are from separate first-order PBE0 runs in our DFT code.", "CCSD(T)": "On restricted Hartree–Fock orbitals with a frozen core, in def2-TZVPP, plus MP2's change on going to def2-QZVPP. It isn't extrapolated to a complete basis. Transition metals' outer s and p shells, and the d shells of Ga to Br and In to I, are correlated in these valence bases with no counterpoise correction, which overbinds their saddles and complexes (by up to 26 kJ/mol, or 39%, in a few tests in MP2).", "thermal_terms": "Ideal gases at 1 bar, of rigid rotors with unscaled harmonic vibrations, each in one conformer. The entropy of modes under about 100 cm⁻¹ is damped by Grimme's formula. All the methods share these terms.", "rates": "Transition-state theory from the free reactants over each saddle, with Eckart's tunnelling. That is in series with their meeting, as hard spheres 5 Å across, and with the products' parting, by detailed balance with such a meeting (or for a single product, with its falling apart at kT/h). They're forward rates, in the limit of high pressure, with any complex in a steady state. An error of 10 kJ/mol changes one eightfold at 300 °C. The shared entropies' error can be tenfold too, and isn't in the spread."}, "known_errors": ["Against measurements on small molecules, ωB97M-V missed three of our five marks. Its reaction enthalpies are off by 7 kJ/mol on average (8%) in 27 cases with no transition metal, which passed, and by 20 (24%) in 14 with one, which missed. Its 16 rates of abstraction are off threefold on average, which passed. Its 12 other rates are off twentyfold, and their changes between like cases by 106%, which missed. The worst are its only two of transition metals: Ti(NMe2)4 with NH3 is ten million times too slow, for no known reason, and Fe(CO)4 with H2, which changes spin, 20,000 times too fast. Its 20 activation energies are off by 7 kJ/mol (42%), which missed. In that order CCSD(T), which lacks that Ti case, is off by 6%, 16%, elevenfold, eightfold and 21%. Four more cases have no calculated rate. Nearly all the rates are of silanes and germanes, and none is of Mo, W, Ru, Rh or Ir, nor of an exchange between centres, a silylation, an addition to an oxo or a transfer of O.", "In 47 random cases with a rate, most of them small, a separate search from other random starts gave one over ten times higher in 1 (2%), by 300,000 times, and over ten times lower in 2.", "DFT refines only the potential's lowest saddle for a stage, unless that fails. "], "molecules": {"TaCl5": {"spin": "singlet", "reacting_bonds": ["Ta–Cl 2.27 Å, order 1.22"], "charges_e": ["Ta +0.61"], "dipole_D": 0.0, "symmetry_number": 6}, "HBr": {"spin": "singlet", "reacting_bonds": ["H–Br 1.42 Å, order 0.99"], "dipole_D": 0.95, "symmetry_number": 1}, "TaBrCl4": {"spin": "singlet", "reacting_bonds": ["Ta–Br 2.42 Å, order 1.22"], "charges_e": ["Ta +0.58"], "dipole_D": 0.18, "symmetry_number": 2}, "HCl": {"spin": "singlet", "reacting_bonds": ["H–Cl 1.28 Å, order 0.99"], "dipole_D": 1.26, "symmetry_number": 1}}, "reaction_enthalpy_at_298_K_kJ_mol": {"ωB97M-V": 3.5, "PW6B95-D3(BJ)": 0.8, "PBE0-D3(BJ)": 0.8, "r²SCAN-D4": 3.4, "CCSD(T)": -0.6, "range": "4.1 kJ/mol, of values near zero", "signs": "too near zero to tell"}, "of_which_zero_point_kJ_mol": 0.6, "reaction_entropy_at_298_K_J_mol_K": 7.2, "ωB97M-V_reaction_free_energy_at_1_bar_kJ_mol": {"100 °C": 0.9, "200 °C": 0.3, "300 °C": -0.3, "400 °C": -0.9}, "paths": [{"whole_spin": "singlet", "tries": 192, "path": "The lowest found. A lower one may exist.", "stages": [{"saddle_between": "the reactants' complex and the products' complex, by descents in DFT", "imaginary_mode_cm-1": "545i", "enthalpy_over_the_free_reactants_at_298_K_kJ_mol": {"ωB97M-V": 18.2, "PW6B95-D3(BJ)": 12.9, "PBE0-D3(BJ)": 5.1, "r²SCAN-D4": 4.2, "CCSD(T)": 13.2, "range": "14.0 kJ/mol, 131% of their mean size", "signs": "agree"}, "of_which_zero_point_kJ_mol": -2.7, "entropy_at_298_K_J_mol_K": -143.2, "parting": ["Ta–Cl 2.54 Å, order 0.63", "H–Br 1.66 Å, order 0.50"], "forming": ["Ta–Br 2.72 Å, order 0.57", "H–Cl 1.59 Å, order 0.41"], "charge_on_the_first_reactants_atoms_e": -0.03, "structure_Å": "Ta 0.00 0.00 0.00; Cl -1.19 0.19 -1.91; Cl 0.83 -2.09 -0.13; Cl 1.87 0.99 -0.89; Cl -1.83 -0.61 1.25; Cl 1.11 0.44 2.24; Br -0.68 2.54 0.73; H 0.30 1.74 1.81"}]}], "rates": {"°C": [100, 200, 300, 400], "log10_rate_constant_cm3_per_molecule_and_s": {"ωB97M-V": [-16.3, -15.6, -15.2, -14.8], "PW6B95-D3(BJ)": [-15.6, -15.1, -14.7, -14.4], "PBE0-D3(BJ)": [-14.5, -14.2, -14.0, -13.8], "r²SCAN-D4": [-14.4, -14.1, -13.9, -13.7], "CCSD(T)": [-15.7, -15.1, -14.7, -14.4], "range": [1.9, 1.5, 1.3, 1.1]}, "ωB97M-V_log10_chance_per_collision": [-6.8, -6.1, -5.7, -5.3], "ωB97M-V_limited_at_300_°C_by": "a saddle", "ωB97M-V_tunnelling_factor_at_the_highest_saddle": [1.2, 1.1, 1.1, 1.1]}, "run_times": ["search over shapes, conformers and spins, with the learned potential OrbMol-v2, 4 runs (2 to 6 atoms): 10 to 20 s each on 4 vCPUs (AMD EPYC).", "ωB97X-D3(BJ) relaxations and vibrations, and single points in four functionals, in PySCF, 2 runs (6 atoms): 623 to 690 s each on 8 vCPUs (AMD EPYC, Intel Xeon).", "ωB97X-D3(BJ) relaxations and vibrations, and single points in four functionals, in PySCF, 2 runs (2 atoms): 8 to 10 s each on 4 vCPUs (AMD EPYC).", "search for a reaction's path, with the learned potential OrbMol-v2, 2 runs (8 atoms): 124 to 214 s each on 16 vCPUs (AMD EPYC).", "ωB97X-D3(BJ) saddle search and vibrations, and single points in four functionals, in PySCF (8 atoms): 2,380 s on 8 vCPUs (AMD EPYC).", "CCSD(T) in a triple-zeta basis, and MP2 in that and a quadruple-zeta one, in PySCF, 3 runs (6 to 8 atoms): 445 to 1,605 s each on 16 vCPUs (AMD EPYC).", "CCSD(T) in a triple-zeta basis, and MP2 in that and a quadruple-zeta one, in PySCF, 2 runs (2 atoms): 4 to 6 s each on 4 vCPUs (AMD EPYC)."]}